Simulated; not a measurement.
{"property": "local vibrational modes of a defect", "host": "bixbyite Y₂O₃", "formula": "Y2O3", "defect": "an interstitial O", "symbol": "O_i", "charge": "+1", "space_group_of_the_host": "Ia-3", "series": ["Local modes of an interstitial atom in bixbyite Y₂O₃", "Local modes of O_i in bixbyite Y₂O₃, by charge", "Local modes of O_i(+1) across hosts"], "method": "Every value is calculated by DFT, and not measured, in the plane-wave PAW program VASP 6.6.1, and is in the meta-GGA r²SCAN unless it's under another method's name. The cell has 80 sites, on the lattice of r²SCAN in our DFT code, with one mean-value k-point, a cutoff of 500 eV and the PAW files O_GW_new and Y_sv. Its charge has a uniform background, and its forces no correction for that. Each run began with a rough one in PBEsol, from neutral atoms, whose mismatch in charge can set off a BRMIX warning there. The form and spin that it starts from were the lowest at this charge in HSE06, in a search of many sites, shapes and spins in our DFT code, on an earlier build, in which this charge is stable for some Fermi levels. That leaves out states whose carrier spreads into the host's bands. Such a search misses a lower form in about 4% of cases. r²SCAN relaxed that start, and moved the light atom (O#1) by ±0.02 Å along three axes. The other force constants began as the perfect supercell's in r²SCAN, with guessed springs for new bonds. Those that a local mode needs were then calculated, by further moves along it, until at least 95% of it lay along calculated moves. That analysis is by our own code. To compare methods, the screened hybrid HSE06 and the GGAs PBEsol and RPBE were each set to relax the defect in that cell, and to move it there along the highest of those modes, up to three (only the highest of a degenerate set), allowing for a small change in their shape. All keep that one lattice. Each method's own would change its values. There is no dispersion term, spin–orbit coupling, temperature or zero-point expansion of the lattice.", "lab_check": "For modes of heavier atoms, r²SCAN passed a check against 45 measured lines in semiconductors, with none in an oxide. It found no mode for one. Its harmonic values of the rest were 2.0% off on average and 9% at worst, and its changes between defects in one host were 8% off, with the right sign in 269 of the 270 that were over 3%. HSE06 was about 2% off, and PBEsol and RPBE 3 to 4% too low. Over both H and heavier atoms, 45 isotope shifts were 4.6% off. Most of the measured lines were read in abstracts, reviews and tables, and no mode in a gap of the host's bands was among them.", "known_error": "In 95 defects in oxides, nitrides and other crystals with wide gaps, a cell of about twice this size changed local modes by 0.5% on average and 2.6% at most, but for one that relaxed otherwise. A 2×2×2 k-mesh changed those of about 120 defects by 0.2% on average and 3% at most. Harder PAW files at 950 eV changed 115 defects' modes by 0.5% on average and 7% at most. Moving every atom changed three defects' by at most 0.2%. A mode near a band's edge can count as local in one cell and not in another, and one can be missed if it's weakly localised, above all in a gap, or if it lies mostly on a displaced neighbour. Under 1,000 cm⁻¹ HSE06's values, which come from its forces, are now and then rough. ", "definitions": "A local mode here lies outside the perfect crystal's phonon bands (over 1% above their top, or in a gap and 2.5% clear of them), and has at least 30% of its kinetic energy on the light atoms and their neighbours. The defect's other atoms may have modes of their own, which are given apart, and only where they were calculated and lie over 2% above the bands. The point group is that of the atoms within about 3 Å of the defect, to 0.05 Å. Modes that it makes degenerate are given as one, at their mean, since the cell's shape and its k-points can split them, and can lower the point group too. Wavenumbers are harmonic unless they're called anharmonic, and are for each element's commonest isotope. Whether a mode shows in infrared absorption or Raman scattering isn't calculated. A light atom's force constants and own wavenumbers are with every other atom held, along its three principal axes, and aren't lines of a spectrum. Its quartiles are those of the wavenumbers among which its kinetic energy along that axis is shared once all atoms move. Inside the host's bands these are rough, since they rest mostly on the perfect crystal's force constants, and are no sharp lines. A small v is a vacancy.", "structure_in_r²SCAN": {"shape": "One O lies 0.94 Å from a 4-fold site of O, with 1 O at 1.35 Å and 3 Y at 2.28 to 2.93 Å. Of the host's other atoms, these have drawn apart: Y–O from 2.27 to 3.15 Å.", "point_group": "C1", "atoms_Å": {"O#1": "0.000 0.000 0.000", "O#2": "1.100 0.112 -0.782", "Y#3": "-0.036 -1.644 1.575", "Y#4": "-0.370 1.768 -1.415", "Y#5": "2.429 1.284 1.028"}, "largest_force_left_eV/Å": 0.006}, "electrons_in_r²SCAN": {"net_spin_μB": 1, "moments_in_the_atoms'_spheres_μB": {"O#1": 0.42, "O#2": 0.28}, "least_gap_within_one_spin_at_the_k_point_eV": 0.51, "energies_of_other_net_spins_above_it_unrelaxed_eV": {"3 μB": 4.92}}, "top_of_the_host's_phonon_bands_in_r²SCAN": "619 cm⁻¹, from the force constants of a perfect cell of 160 sites. Those lack the long-range field of the longest longitudinal optical waves, which may lie higher, or in a gap. Without that field a gap among the optical bands can also close, and a mode in it then isn't listed.", "local_modes": [{"r²SCAN_wavenumber_cm⁻¹": 1056, "degeneracy": 1, "lies": "71% above the host's phonon bands", "motion": "It mainly stretches O#2–O#1.", "shares_of_its_kinetic_energy": {"O#1": 0.5, "O#2": 0.49}, "moves_for_a_longest_of_1": {"O#1": "-0.78 -0.15 0.61", "O#2": "0.82 0.00 -0.56"}, "changes_of_bonds_with_those_moves": {"O#1–O#2": 1.99, "O#1–Y#3": -0.54, "O#1–Y#4": 0.39, "O#1–Y#5": 0.51}, "direction_of_O#1's_move": "11° from a ⟨110⟩ direction", "isotopes_in_r²SCAN": [{"change": "¹⁸O in place of ¹⁶O at O#1", "wavenumber_cm⁻¹": 1027, "shift_cm⁻¹": -29.6}, {"change": "¹⁸O in place of ¹⁶O at O#2", "wavenumber_cm⁻¹": 1027, "shift_cm⁻¹": -29.1}], "by_method_cm⁻¹": {"r²SCAN": 1056, "HSE06": 1273, "PBEsol": 1012, "RPBE": 973}, "methods'_range_as_%_of_their_mean": 27.8}], "light_atoms_in_r²SCAN": [{"atom": "O#1", "neighbours_Å": {"O#2": 1.354, "Y#3": 2.277, "Y#4": 2.295, "Y#5": 2.933}, "principal_axes": [{"axis": "-0.71 -0.25 0.66", "force_constant_eV/Å²": 35.2, "own_wavenumber_cm⁻¹": 773, "quartiles_cm⁻¹": [140, 590, 1060]}, {"axis": "-0.55 0.77 -0.31", "force_constant_eV/Å²": 10.9, "own_wavenumber_cm⁻¹": 430, "quartiles_cm⁻¹": [210, 490, 490]}, {"axis": "0.44 0.58 0.69", "force_constant_eV/Å²": 1.01, "own_wavenumber_cm⁻¹": 131, "quartiles_cm⁻¹": [100, 110, 130]}]}], "bonds_by_method_Å": {"O#1–O#2": {"r²SCAN": 1.354, "HSE06": 1.311, "PBEsol": 1.371, "RPBE": 1.387}}, "host_crystal": {"primitive_cell_Å": ["5.3045 5.3045 5.3045", "5.3045 -5.3045 -5.3045", "-5.3045 5.3045 -5.3045"], "supercell_matrices": {"80 sites": [[1, 0, 1], [0, 1, 1], [-1, -1, 0]]}}, "run_times": ["r²SCAN relaxation, force constants and local modes, in VASP, in the small cell (81 atoms): 3,049 s on 16 vCPUs (AMD EPYC).", "HSE06 relaxation and displacements, in VASP, in the small cell (81 atoms): 4,023 s on 32 vCPUs (Intel Xeon).", "PBEsol relaxation and displacements, in VASP, in the small cell (81 atoms): 2,282 s on 16 vCPUs (AMD EPYC).", "RPBE relaxation and displacements, in VASP, in the small cell (81 atoms): 1,277 s on 16 vCPUs (AMD EPYC).", "r²SCAN single point at another spin, in VASP, in the small cell (81 atoms): 366 s on 16 vCPUs (AMD EPYC)."]}